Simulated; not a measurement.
{"material": "amorphous Si₇₁Ta₁₉Ti₁₀ oxynitride with 39% N", "family": "silicate, aluminate and oxynitride glasses", "design": {"Al": 0, "Mg": 0, "Sr": 0, "La": 0, "Y": 0, "Sc": 0, "Ta": 19, "Ti": 10, "nitrogen": 39}, "nominal_atomic_percent": {"Si": 25.79, "Ta": 6.9, "Ti": 3.63, "O": 38.84, "N": 24.83}, "method": "One small cell of this glass, which a learned potential quenched from the melt. r²SCAN in the DFT code relaxed the atoms without spin, in a cell whose volume the potential had set, and HSE06 was run on the result. A gap lies between a cell's highest filled and lowest empty levels at Γ, so tail and defect states count. The formation energy is from the elements' crystals and O₂ and N₂ molecules, with no correction. The quench is many orders of magnitude faster than any real melt's, and the glass has no hydrogen or pores, so a deposited film may be denser or lighter. This composition may crystallise, unmix or lose nitrogen when it is really melted.", "check_against_measurements": "None of these values has been checked against measurements.", "atoms_in_the_cell": {"N": 19, "O": 30, "Si": 20, "Ta": 5, "Ti": 3}, "shows_crystalline_order": false, "formation_energy_ev_per_atom": -2.137, "r2scan_gap_ev": 2.033, "hse06_gap_ev": 2.986, "relaxation": {"converged": true, "steps": 9, "energy_change_ev": -0.241, "largest_force_left_ev_per_angstrom": 0.026}, "structure_from_the_learned_potential": {"cubic_cell_side_angstrom": 10.125, "positions_angstrom": {"N": [[3.981, 5.499, 5.801], [2.703, 3.069, 9.249], [6.527, 2.622, 3.094], [4.88, 0.352, 3.506], [5.056, 3.706, 0.764], [3.394, 0.411, 8.659], [1.841, 5.649, 8.941], [5.135, 5.909, 2.945], [9.932, 8.907, 5.023], [4.577, 5.274, 8.525], [0.989, 3.809, 4.38], [0.058, 2.537, 9.419], [3.138, 4.501, 2.935], [1.241, 10.013, 9.756], [6.629, 4.449, 6.574], [1.024, 1.214, 6.615], [6.014, 8.551, 1.738], [5.291, 2.522, 8.099], [6.359, 6.836, 6.464]], "O": [[7.677, 7.803, 4.085], [5.64, 1.051, 1.03], [3.255, 7.913, 9.208], [8.422, 3.009, 5.188], [6.093, 1.738, 5.785], [3.547, 9.588, 1.151], [9.102, 6.274, 5.881], [3.675, 5.976, 0.745], [4.254, 9.919, 6.031], [0.075, 1.233, 4.25], [2.252, 9.99, 4.456], [8.672, 0.379, 9.572], [7.633, 5.108, 4.103], [9.527, 5.433, 9.319], [0.901, 4.646, 1.537], [3.918, 8.007, 4.18], [9.564, 8.22, 0.607], [1.431, 6.651, 4.395], [7.592, 0.321, 4.158], [7.83, 7.523, 8.618], [0.448, 4.127, 7.116], [7.551, 2.653, 0.344], [1.435, 2.294, 2.24], [7.624, 6.153, 1.315], [5.896, 9.191, 8.156], [1.007, 7.347, 6.88], [9.057, 2.975, 2.666], [7.696, 9.149, 6.411], [7.957, 2.277, 7.814], [9.719, 0.418, 1.824]], "Si": [[4.406, 3.602, 9.193], [8.546, 2.007, 9.346], [7.509, 5.696, 5.697], [2.851, 9.381, 9.815], [5.022, 9.89, 1.823], [7.892, 3.503, 3.697], [6.622, 2.822, 7.01], [10.108, 1.715, 2.669], [5.237, 5.517, 6.921], [1.604, 3.86, 2.808], [8.215, 9.123, 4.873], [4.331, 4.924, 1.797], [3.816, 9.575, 4.501], [3.364, 6.28, 9.315], [0.868, 0.14, 5.218], [9.844, 9.802, 0.365], [6.924, 8.133, 7.419], [6.228, 1.243, 4.142], [0.323, 7.292, 5.401], [6.218, 2.536, 1.315]], "Ta": [[4.911, 0.56, 7.596], [0.154, 2.924, 5.709], [3.382, 6.121, 4.223], [1.609, 1.533, 8.577], [6.615, 7.081, 2.623]], "Ti": [[8.614, 6.823, 10.081], [1.094, 4.13, 9.93], [0.453, 5.84, 7.788]]}}, "structure_relaxed_by_dft": {"cubic_cell_side_angstrom": 10.125, "positions_angstrom": {"N": [[3.995, 5.493, 5.809], [2.686, 3.085, 9.219], [6.55, 2.619, 3.076], [4.873, 0.352, 3.524], [5.053, 3.69, 0.758], [3.421, 0.428, 8.707], [1.871, 5.668, 8.882], [5.102, 5.962, 2.916], [9.907, 8.922, 5.018], [4.6, 5.282, 8.524], [0.963, 3.816, 4.352], [0.058, 2.509, 9.373], [3.194, 4.434, 2.989], [1.259, 9.996, 9.762], [6.651, 4.458, 6.564], [1.054, 1.223, 6.608], [6.032, 8.567, 1.771], [5.279, 2.518, 8.095], [6.366, 6.836, 6.478]], "O": [[7.619, 7.793, 4.125], [5.635, 1.035, 1.029], [3.294, 7.908, 9.235], [8.432, 2.996, 5.179], [6.087, 1.738, 5.778], [3.546, 9.571, 1.188], [9.094, 6.295, 5.872], [3.574, 5.89, 0.748], [4.215, 9.943, 6.045], [0.064, 1.255, 4.262], [2.233, 9.95, 4.449], [8.687, 0.363, 9.542], [7.623, 5.103, 4.077], [9.514, 5.449, 9.332], [0.998, 4.583, 1.498], [3.939, 7.999, 4.228], [9.575, 8.218, 0.594], [1.433, 6.675, 4.462], [7.577, 0.317, 4.158], [7.837, 7.553, 8.605], [0.425, 4.195, 7.097], [7.54, 2.625, 0.316], [1.471, 2.239, 2.281], [7.603, 6.132, 1.267], [5.888, 9.187, 8.174], [0.939, 7.431, 6.926], [9.078, 2.984, 2.652], [7.686, 9.167, 6.415], [7.937, 2.256, 7.794], [9.712, 0.435, 1.806]], "Si": [[4.408, 3.602, 9.182], [8.539, 1.986, 9.314], [7.522, 5.722, 5.677], [2.871, 9.373, 9.843], [5.022, 9.892, 1.845], [7.919, 3.499, 3.699], [6.607, 2.828, 6.998], [10.12, 1.714, 2.675], [5.258, 5.515, 6.918], [1.67, 3.804, 2.807], [8.189, 9.119, 4.873], [4.325, 4.902, 1.813], [3.806, 9.564, 4.523], [3.39, 6.278, 9.324], [0.859, 0.156, 5.215], [9.845, 9.802, 0.36], [6.921, 8.153, 7.41], [6.221, 1.258, 4.142], [0.31, 7.317, 5.428], [6.217, 2.521, 1.302]], "Ta": [[4.89, 0.548, 7.615], [0.18, 2.953, 5.713], [3.38, 6.118, 4.234], [1.583, 1.528, 8.574], [6.622, 7.071, 2.604]], "Ti": [[8.586, 6.839, 10.071], [1.09, 4.156, 9.884], [0.471, 5.891, 7.8]]}}, "run_times": ["a learned potential's quench at 7 K/ps in LAMMPS, 4 melts to a run, 4 runs (399 to 402 atoms): 3,301 to 3,812 s each on 4 vCPUs (AMD EPYC).", "a learned potential's quench of 6 small cells in LAMMPS (77 atoms): 192 s on 4 vCPUs (AMD EPYC).", "r²SCAN relaxation, 6 runs (77 to 80 atoms): 28 to 45 s each on 16 vCPUs (AMD EPYC, Intel Xeon).", "r²SCAN single point, 6 runs (77 to 80 atoms): 5 to 16 s each on 16 vCPUs (AMD EPYC, Intel Xeon).", "HSE06 single point, 6 runs (77 to 80 atoms): 14 to 30 s each on 16 vCPUs (AMD EPYC, Intel Xeon)."]}